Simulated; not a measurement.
{"material": "Pnma SrH₂(100) on P-1 HfZrO₄(001) [baddeleyite (001)]", "family": "junctions of semiconductors and insulators", "design": {"substrate": "HfZrO4", "film": "SrH2", "fit": 1}, "method": "One abrupt interface between two stoichiometric slabs in vacuum, at 0 K, with the film strained to the substrate. Indices are on the axes of each space group's standard setting. Each crystal was relaxed beforehand in r²SCAN+rVV10 in VASP. The learned potential PET-MAD ranked its faces and endings, and with D3 chose the arrangement, and but for magnetic metals and some other magnets set the film's thinning and inner displacements and each slab's far face, which DFT holds as they are. r²SCAN+rVV10 in our DFT code (PAW, 480 eV, dipole correction) relaxed up to 6 Å on each side of the interface, and the same atoms of each slab alone, for up to three pairs of endings. The values are those of the pair with the highest work of separation less the cost of its two cuts, which is the potential's less what the bare slabs gain in DFT. Band edges are those of the unstrained bulk crystals in HSE06, plus any spin–orbit shift from r²SCAN in VASP, lined up by the atoms' potentials in each slab's middle, and followed to the interface along any field there.", "check_against_measurements": {"summary": "The valence offsets were compared with published measurements on 103 pairs, whatever face was measured, and the conduction offsets on 40, many of them derived from measured gaps. They were 0.91 and 0.93 eV off (root mean square). Half of the valence offsets were within 0.38 eV, but 19 missed by over 1 eV, and the worst by 3.9 eV. Sorted afterwards, those with a face that is said to be made neutral by a partly filled plane, or with a warning of a field, did no better than predicting no change, and those with a gap of over 6 eV were about 1.2 eV off. The work and the dipole are unchecked. About a fifth of the library was added after this comparison: most of its magnets, ordered alloys and semimetals, every crystal of over 24 atoms, and those with Pr, Nd or a noble gas.", "properties": {"valence offset": {"bar": "missed, with a mean error in a change of 0.92 eV, against a bar of 0.35 and 1.76 for predicting no change", "least_change_taken_as_resolved": "0.95 eV"}, "conduction offset": {"bar": "missed, with a mean error in a change of 0.70 eV, against a bar of 0.35 and 1.42 for predicting no change", "least_change_taken_as_resolved": "0.95 eV"}}}, "warnings": ["HfZrO₄ is a small ordered cell, which stands for a crystal whose mixed atoms are usually disordered. Its gap and band edges may differ from a random one's by a few tenths of an eV.", "Nothing tests how far the two crystals would react in time, or whether this interface could be grown. Other faces, endings or oxygen contents can give very different values."], "caution": "Some of these results are doubtful; see the notes after them.", "substrate": {"formula": "HfZrO4", "space_group": "P-1", "lattice_lengths_A": [5.118, 5.194, 5.295], "face": "(001)", "cells_in_the_ending": 1, "outer_planes_before_relaxing": "O, HfO at 0.8 Å, ZrO at 1.5 Å, O₂ at 2.5 Å (the cut goes through a plane of O₂, and leaves it partly filled, with O)", "on_the_relaxed_bare_face": "each element's outermost atom lies at a depth of 0.0 Å for O, 0.9 Å for Hf and 1.1 Å for Zr", "hse06_gap_eV": 5.37, "r2scan_rvv10_gap_without_spin_orbit_coupling_eV": 4.29, "spin_orbit_coupling_included": true, "bare_ionisation_energy_eV": 8.36, "bare_electron_affinity_eV": 2.99}, "film": {"formula": "SrH2", "space_group": "Pnma", "lattice_lengths_A": [6.319, 3.831, 7.287], "face": "(100)", "cells_in_the_ending": 1, "outer_planes_before_relaxing": "H, H at 0.8 Å, Sr₂ at 1.4 Å, H at 2.1 Å", "on_the_relaxed_bare_face": "each element's outermost atom lies at a depth of 0.0 Å for H and 0.9 Å for Sr", "note": "The lattice lengths are the unstrained crystal's, and the bare levels the strained film's.", "hse06_gap_eV": 4.21, "r2scan_rvv10_gap_without_spin_orbit_coupling_eV": 3.66, "spin_orbit_coupling_included": true, "bare_ionisation_energy_eV": 5.93, "bare_electron_affinity_eV": 1.72}, "fit": "2 cells of SrH₂(100) on 2 of HfZrO₄(001), with [001] along [1-10], in 53.2 Å² and 168 atoms; the film is strained by +0.1% and −4.8% in the plane and +1.3% along its normal", "values": {"valence_offset_eV": 1.34, "conduction_offset_eV": 0.19, "work_of_separation_J_per_m2": 2.1, "shortest_distance_across_A": 1.95, "interface_dipole_eV": -1.09, "alignment": "staggered (type II), with the lower conduction edge in HfZrO₄ and the higher valence edge in SrH₂"}, "standard_errors": {"work_of_separation_J_per_m2": 0.11, "valence_offset_eV": 0.18, "conduction_offset_eV": 0.18, "interface_dipole_eV": 0.15, "shortest_distance_across_A": 0.08}, "definitions": {"valence_offset_eV": "The film's valence edge less the substrate's.", "conduction_offset_eV": "The film's conduction edge less the substrate's.", "work_of_separation_J_per_m2": "The energy to part the interface into two relaxed slabs, with the film still strained.", "shortest_distance_across_A": "The shortest distance between an atom of the substrate and one of the film.", "interface_dipole_eV": "How far joining raises the film's levels against the substrate's, from where a common vacuum level puts them.", "standard_errors": "Rough allowances for tied endings, a field in a slab, charge in r²SCAN's bands or a semimetal's gap on the k-mesh. They aren't statistical, and leave out the method's own error."}, "search": ["the learned potential PET-MAD, with D3's dispersion, relaxed 32 placings of 2 pairs of endings, and has a work of separation of 1.99 J/m² for this one", "HfZrO₄ ends, before relaxing and in one cell of its face, in O, HfO at 0.8 Å, ZrO at 1.5 Å, O₂ at 2.5 Å (the cut goes through a plane of O₂, and leaves it partly filled, with O)", "SrH₂ ends, before relaxing and in one cell of its face, in H, H at 0.8 Å, Sr₂ at 1.4 Å, H at 2.1 Å", "HfZrO₄'s indices are on its ordered cell's axes, and its (001) is the (001) face of its parent baddeleyite"], "other_endings": ["in the same DFT with HfZrO₄ ending in O, ZrO at 0.8 Å, HfO at 1.6 Å, O₂ at 2.5 Å (the cut goes through a plane of O₂, and leaves it partly filled, with O), which ranks 0.16 J/m² behind: valence offset +0.99 eV, conduction offset −0.17 eV, dipole −1.39 eV and work of separation 1.88 J/m², with a bare ionisation energy of 8.30 eV for HfZrO₄ and H–Zr nearest across (its joined cell's furthest atom, of H, moved 1.03 Å)", "another pair of endings ties with the first, in this ranking or in the potential's alone, so its values could have come first"], "bonding": "shortest distance across 1.95 Å (H–Hf, the film's atom first); contacts within 1.17 times their covalent radii and 0.7 Å of both atoms' shortest: H–Hf 7.5 per nm² at 1.95–2.12 Å, H–Zr 3.8 per nm² at 2.20–2.21 Å, Sr–O 15.0 per nm² at 2.47–2.76 Å", "structure": {"cell_A": [[-5.106, 5.194, 0.0], [-5.131, -5.194, 0.0], [0.0, 0.0, 53.76]], "symbols": "O O Hf Zr O O O O Zr Hf O O O O Hf Zr O O O O Zr Hf O O O O Hf Zr O O O O Zr Hf O O O O Hf Zr O O O O Zr Hf O O O O Hf Zr O O O O Zr Hf O O O O Hf Zr O O O O Zr Hf O O O O Hf Zr O O O O Zr Hf O O O O Hf Zr O O O O Zr Hf O O H H Sr Sr H H H H Sr Sr H H H H Sr Sr H H H H Sr Sr H H H H Sr Sr H H H H Sr Sr H H H H Sr Sr H H H H Sr Sr H H H H Sr Sr H H H H Sr Sr H H H H Sr Sr H H H H Sr Sr H H", "substrate_atoms": 96, "positions_from_the_learned_potential_A": [[-7.01, -1.06, 7.18], [-4.65, 1.61, 7.5], [-3.11, 2.87, 8.1], [-0.74, 0.22, 8.31], [-4.35, 4.18, 8.84], [-2.31, 1.34, 9.24], [-7.09, -1.35, 9.76], [-5.14, -4.22, 10.28], [-8.57, -0.19, 10.67], [-6.32, -2.78, 11.06], [-4.64, 3.55, 11.42], [-2.76, 1.33, 12.01], [-7.43, -1.22, 12.32], [-5.58, -3.42, 12.99], [-3.84, 2.84, 13.27], [-1.63, 0.25, 13.7], [-5.01, 4.36, 13.97], [-3.21, 1.38, 14.69], [-7.83, -1.32, 14.9], [-0.9, 0.89, 15.61], [-9.41, -0.19, 15.89], [-7.2, -2.78, 16.32], [-5.47, -1.71, 16.59], [-3.63, 1.3, 17.3], [-8.27, -1.25, 17.51], [-6.44, -3.44, 18.22], [-4.7, 2.83, 18.49], [-2.49, 0.24, 18.92], [-5.88, -0.85, 19.2], [-4.07, 1.37, 19.91], [-8.69, -1.33, 20.13], [-1.76, 0.88, 20.84], [-5.15, -0.21, 21.11], [-2.93, 2.4, 21.54], [-6.34, -1.72, 21.82], [-4.48, 1.28, 22.52], [-4.01, 3.92, 22.79], [-2.13, 1.67, 23.41], [-5.59, -2.38, 23.74], [-3.35, 0.24, 24.15], [-6.83, -0.99, 24.57], [-4.85, 1.37, 25.1], [-4.45, 3.9, 25.46], [-2.45, 1.08, 26.03], [-6.06, -0.21, 26.43], [-3.73, 2.41, 26.74], [-7.42, -1.36, 27.44], [-5.08, -4.03, 27.68], [-1.89, -1.06, 7.18], [-4.66, -3.58, 7.5], [-3.13, -2.33, 8.1], [-5.86, 0.22, 8.31], [-4.36, -1.02, 8.84], [-7.43, 1.34, 9.24], [-1.97, -1.35, 9.76], [-5.13, 0.97, 10.28], [-3.46, -0.19, 10.67], [-6.31, 2.41, 11.06], [-4.65, -1.65, 11.42], [-7.88, 1.33, 12.01], [-2.31, -1.22, 12.32], [-5.57, 1.77, 12.99], [-3.85, -2.35, 13.27], [-6.75, 0.25, 13.7], [-5.02, -0.84, 13.97], [-8.33, 1.38, 14.69], [-2.71, -1.32, 14.9], [-6.02, 0.89, 15.61], [-4.29, -0.19, 15.89], [-7.19, 2.41, 16.32], [-5.46, 3.48, 16.59], [-8.75, 1.3, 17.3], [-3.15, -1.25, 17.51], [-6.43, 1.76, 18.22], [-4.72, -2.37, 18.49], [-7.61, 0.24, 18.92], [-5.87, 4.34, 19.2], [-4.09, -3.83, 19.91], [-3.58, -1.33, 20.13], [-6.88, 0.88, 20.84], [-5.14, 4.99, 21.11], [-2.95, -2.79, 21.54], [-6.32, 3.47, 21.82], [-4.49, -3.91, 22.52], [-4.02, -1.27, 22.8], [-7.24, 1.67, 23.37], [-5.58, 2.81, 23.73], [-8.47, 0.24, 24.13], [-1.71, -0.98, 24.59], [-4.88, -3.84, 25.1], [-4.47, -1.3, 25.46], [-7.54, 1.11, 25.89], [-0.92, -0.23, 26.44], [-3.72, -2.83, 26.72], [-2.3, -1.4, 27.45], [-5.09, 1.14, 27.69], [-4.81, 3.64, 46.58], [-2.71, 1.53, 46.37], [-5.09, 1.33, 45.7], [-1.19, -0.05, 45.37], [-6.67, 2.94, 44.72], [-3.53, -0.23, 44.13], [-4.03, 2.87, 43.71], [-0.96, -0.26, 42.96], [-6.36, 2.65, 42.36], [-2.53, 1.37, 42.25], [-4.78, 1.03, 41.58], [-2.76, -1.02, 40.89], [-4.81, 3.66, 40.5], [-2.78, 1.59, 39.79], [-5.04, 1.27, 39.17], [-1.2, -0.03, 39.02], [-6.61, 2.89, 38.4], [-3.53, -0.24, 37.69], [-4.03, 2.88, 37.3], [-0.95, -0.26, 36.59], [-6.37, 2.66, 35.97], [-2.53, 1.36, 35.82], [-4.79, 1.04, 35.2], [-2.76, -1.02, 34.49], [-4.81, 3.66, 34.1], [-2.8, 1.61, 33.47], [-5.01, 1.25, 32.77], [-1.22, -0.0, 32.56], [-6.6, 2.82, 31.83], [-3.48, -0.29, 31.66], [-3.88, 2.77, 30.81], [-1.16, -0.08, 29.99], [-6.29, 2.56, 29.36], [-3.65, -0.15, 29.27], [-4.93, -1.44, 27.86], [-7.79, 1.45, 28.21], [-7.37, 1.04, 46.58], [-5.27, -1.06, 46.37], [-7.66, -1.26, 45.7], [-3.76, -2.64, 45.37], [-9.24, 0.34, 44.72], [-6.1, -2.83, 44.13], [-6.6, 0.28, 43.71], [-3.52, -2.85, 42.96], [-8.92, 0.05, 42.36], [-5.1, -1.23, 42.25], [-7.34, -1.56, 41.58], [-5.32, -3.62, 40.89], [-7.37, 1.06, 40.5], [-5.34, -1.0, 39.79], [-7.6, -1.32, 39.17], [-3.76, -2.62, 39.02], [-9.18, 0.3, 38.4], [-6.1, -2.84, 37.69], [-6.6, 0.28, 37.3], [-3.52, -2.85, 36.59], [-8.93, 0.06, 35.97], [-5.1, -1.24, 35.82], [-7.35, -1.56, 35.2], [-5.32, -3.62, 34.49], [-7.37, 1.06, 34.1], [-5.38, -0.97, 33.45], [-7.59, -1.35, 32.79], [-3.8, -2.58, 32.58], [-9.11, 0.28, 31.84], [-6.06, -2.91, 31.7], [-6.32, -0.06, 30.47], [-3.76, -2.61, 30.05], [-8.86, -0.06, 29.38], [-6.25, -2.64, 29.32], [-3.04, 1.85, 28.52], [-4.91, 3.76, 27.9]], "relaxed_positions_A": [[-7.01, -1.06, 7.18], [-4.65, 1.61, 7.5], [-3.11, 2.87, 8.1], [-0.74, 0.22, 8.31], [-4.35, 4.18, 8.84], [-2.31, 1.34, 9.24], [-7.09, -1.35, 9.76], [-5.14, -4.22, 10.28], [-8.57, -0.19, 10.67], [-6.32, -2.78, 11.06], [-4.64, 3.55, 11.42], [-2.76, 1.33, 12.01], [-7.43, -1.22, 12.32], [-5.58, -3.42, 12.99], [-3.84, 2.84, 13.27], [-1.63, 0.25, 13.7], [-5.01, 4.36, 13.97], [-3.21, 1.38, 14.69], [-7.83, -1.32, 14.9], [-0.9, 0.89, 15.61], [-9.41, -0.19, 15.89], [-7.2, -2.78, 16.32], [-5.47, -1.71, 16.59], [-3.63, 1.3, 17.3], [-8.27, -1.25, 17.51], [-6.44, -3.44, 18.22], [-4.7, 2.83, 18.49], [-2.49, 0.24, 18.92], [-5.88, -0.85, 19.2], [-4.07, 1.37, 19.91], [-8.69, -1.33, 20.13], [-1.76, 0.88, 20.84], [-5.15, -0.21, 21.11], [-2.93, 2.4, 21.54], [-6.34, -1.72, 21.82], [-4.48, 1.27, 22.51], [-4.01, 3.92, 22.78], [-2.13, 1.68, 23.4], [-5.59, -2.38, 23.75], [-3.35, 0.24, 24.16], [-6.84, -0.99, 24.56], [-4.86, 1.38, 25.1], [-4.46, 3.91, 25.45], [-2.46, 1.07, 26.0], [-6.06, -0.21, 26.44], [-3.73, 2.4, 26.75], [-7.42, -1.37, 27.43], [-5.09, -4.05, 27.68], [-1.89, -1.06, 7.18], [-4.66, -3.58, 7.5], [-3.13, -2.33, 8.1], [-5.86, 0.22, 8.31], [-4.36, -1.02, 8.84], [-7.43, 1.34, 9.24], [-1.97, -1.35, 9.76], [-5.13, 0.97, 10.28], [-3.46, -0.19, 10.67], [-6.31, 2.41, 11.06], [-4.65, -1.65, 11.42], [-7.88, 1.33, 12.01], [-2.31, -1.22, 12.32], [-5.57, 1.77, 12.99], [-3.85, -2.35, 13.27], [-6.75, 0.25, 13.7], [-5.02, -0.84, 13.97], [-8.33, 1.38, 14.69], [-2.71, -1.32, 14.9], [-6.02, 0.89, 15.61], [-4.29, -0.19, 15.89], [-7.19, 2.41, 16.32], [-5.46, 3.48, 16.59], [-8.75, 1.3, 17.3], [-3.15, -1.25, 17.51], [-6.43, 1.76, 18.22], [-4.72, -2.37, 18.49], [-7.61, 0.24, 18.92], [-5.87, 4.34, 19.2], [-4.09, -3.83, 19.91], [-3.58, -1.33, 20.13], [-6.88, 0.88, 20.84], [-5.14, 4.99, 21.11], [-2.95, -2.79, 21.54], [-6.32, 3.47, 21.82], [-4.5, -3.92, 22.51], [-4.02, -1.27, 22.78], [-7.24, 1.67, 23.37], [-5.58, 2.81, 23.74], [-8.47, 0.24, 24.14], [-1.71, -0.98, 24.57], [-4.89, -3.82, 25.1], [-4.47, -1.29, 25.44], [-7.56, 1.1, 25.89], [-0.93, -0.22, 26.44], [-3.72, -2.82, 26.74], [-2.3, -1.39, 27.44], [-5.1, 1.14, 27.69], [-4.81, 3.63, 46.6], [-2.72, 1.53, 46.39], [-5.1, 1.33, 45.72], [-1.2, -0.05, 45.39], [-6.68, 2.94, 44.74], [-3.54, -0.24, 44.15], [-4.04, 2.87, 43.73], [-0.96, -0.26, 42.98], [-6.36, 2.64, 42.38], [-2.54, 1.37, 42.26], [-4.78, 1.03, 41.59], [-2.76, -1.03, 40.91], [-4.81, 3.65, 40.52], [-2.78, 1.59, 39.81], [-5.04, 1.27, 39.19], [-1.21, -0.03, 39.04], [-6.62, 2.89, 38.42], [-3.54, -0.25, 37.71], [-4.04, 2.87, 37.32], [-0.96, -0.26, 36.61], [-6.37, 2.65, 35.98], [-2.54, 1.35, 35.84], [-4.8, 1.03, 35.22], [-2.76, -1.03, 34.5], [-4.81, 3.65, 34.12], [-2.81, 1.61, 33.47], [-5.01, 1.25, 32.81], [-1.22, -0.0, 32.6], [-6.58, 2.82, 31.83], [-3.49, -0.29, 31.69], [-3.82, 2.7, 30.7], [-1.17, -0.09, 30.0], [-6.3, 2.56, 29.37], [-3.68, -0.14, 29.3], [-4.92, -1.46, 27.84], [-7.83, 1.48, 28.2], [-7.38, 1.04, 46.6], [-5.28, -1.07, 46.39], [-7.67, -1.27, 45.72], [-3.76, -2.65, 45.39], [-9.24, 0.34, 44.74], [-6.1, -2.83, 44.15], [-6.61, 0.27, 43.73], [-3.53, -2.86, 42.98], [-8.93, 0.05, 42.38], [-5.1, -1.23, 42.26], [-7.35, -1.57, 41.59], [-5.33, -3.62, 40.91], [-7.38, 1.06, 40.52], [-5.35, -1.01, 39.81], [-7.61, -1.33, 39.19], [-3.77, -2.63, 39.04], [-9.18, 0.29, 38.42], [-6.11, -2.84, 37.71], [-6.6, 0.27, 37.32], [-3.53, -2.86, 36.61], [-8.94, 0.06, 35.98], [-5.1, -1.24, 35.84], [-7.36, -1.56, 35.22], [-5.33, -3.62, 34.5], [-7.38, 1.06, 34.12], [-5.38, -0.97, 33.46], [-7.59, -1.36, 32.81], [-3.8, -2.58, 32.61], [-9.11, 0.27, 31.83], [-6.06, -2.92, 31.71], [-6.33, -0.07, 30.44], [-3.76, -2.61, 30.06], [-8.87, -0.07, 29.39], [-6.26, -2.64, 29.34], [-2.95, 1.75, 28.42], [-4.9, 3.73, 27.87]], "largest_force_eV_per_A": 0.009}, "notes_on_the_results": {"warnings": ["HfZrO₄'s bare levels, and so the dipole, are those of its partly filled plane, and may be far from a real surface's. So may the line-up, where the crystals hardly bond.", "The joined cell has rearranged, moving an atom of H in SrH₂ by 3.1 Å, and another search could end elsewhere."]}, "run_times": ["structure search with the learned potential PET-MAD and D3 (168 atoms): 439 s on 16 vCPUs (AMD EPYC).", "r²SCAN+rVV10 potentials and edges of a bulk crystal in our DFT code, 2 runs (12 atoms): 6 s each on 16 vCPUs (AMD EPYC, Intel Xeon).", "HSE06 band edges of a bulk crystal in our DFT code, 2 runs (12 atoms): 5 to 9 s each on 16 vCPUs (AMD EPYC).", "r²SCAN+rVV10 relaxation of a slab in our DFT code, 5 runs (72 to 168 atoms): 42 to 384 s each on 16 vCPUs (AMD EPYC, Intel Xeon).", "r²SCAN+rVV10 single point of a slab in our DFT code, 5 runs (72 to 168 atoms): 49 to 273 s each on 16 vCPUs (AMD EPYC, Intel Xeon)."]}